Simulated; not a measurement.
{"material": "Pm-3m BaZrO₃(110) on Fm-3m Rb₂SnCl₆(110)", "family": "junctions of semiconductors and insulators", "design": {"substrate": "Rb2SnCl6", "film": "BaZrO3", "fit": 1}, "method": "One abrupt interface between two stoichiometric slabs in vacuum, at 0 K, with the film strained to the substrate. Indices are on the axes of each space group's standard setting. Each crystal was relaxed beforehand in r²SCAN+rVV10 in VASP. The learned potential PET-MAD ranked its faces and endings, and with D3 chose the arrangement, and but for magnetic metals and some other magnets set the film's thinning and inner displacements and each slab's far face, which DFT holds as they are. r²SCAN+rVV10 in our DFT code (PAW, 480 eV, dipole correction) relaxed up to 6 Å on each side of the interface, and the same atoms of each slab alone, for up to three pairs of endings. The values are those of the pair with the highest work of separation less the cost of its two cuts, which is the potential's less what the bare slabs gain in DFT. Band edges are those of the unstrained bulk crystals in HSE06, plus any spin–orbit shift from r²SCAN in VASP, lined up by the atoms' potentials in each slab's middle, and followed to the interface along any field there.", "check_against_measurements": {"summary": "The valence offsets were compared with published measurements on 103 pairs, whatever face was measured, and the conduction offsets on 40, many of them derived from measured gaps. They were 0.91 and 0.93 eV off (root mean square). Half of the valence offsets were within 0.38 eV, but 19 missed by over 1 eV, and the worst by 3.9 eV. Sorted afterwards, those with a face that is said to be made neutral by a partly filled plane, or with a warning of a field, did no better than predicting no change, and those with a gap of over 6 eV were about 1.2 eV off. The work and the dipole are unchecked. About a fifth of the library was added after this comparison: most of its magnets, ordered alloys and semimetals, every crystal of over 24 atoms, and those with Pr, Nd or a noble gas.", "properties": {"valence offset": {"bar": "missed, with a mean error in a change of 0.92 eV, against a bar of 0.35 and 1.76 for predicting no change", "least_change_taken_as_resolved": "0.95 eV"}, "conduction offset": {"bar": "missed, with a mean error in a change of 0.70 eV, against a bar of 0.35 and 1.42 for predicting no change", "least_change_taken_as_resolved": "0.95 eV"}}}, "known_limit": "Our DFT code often warns that a k-mesh, which is shifted off Γ, lacks the crystal's symmetry. For 107 bulk crystals with that warning, the HSE06 gaps were within 0.1 eV of VASP's. Its effect on the slabs is untested.", "warnings": ["Nothing tests how far the two crystals would react in time, or whether this interface could be grown. Other faces, endings or oxygen contents can give very different values."], "caution": "Some of these results are doubtful; see the notes after them.", "substrate": {"formula": "Rb2SnCl6", "space_group": "Fm-3m", "lattice_lengths_A": [10.023, 10.023, 10.023], "face": "(110)", "cells_in_the_ending": 1, "outer_planes_before_relaxing": "Cl₂, Rb₂SnCl₂ at 1.7 Å (the cut goes through a plane of Cl₄, and leaves it partly filled, with Cl₂)", "on_the_relaxed_bare_face": "each element's outermost atom lies at a depth of 0.0 Å for Cl, 1.6 Å for Sn and 1.8 Å for Rb", "hse06_gap_eV": 3.78, "r2scan_rvv10_gap_without_spin_orbit_coupling_eV": 2.93, "spin_orbit_coupling_included": true, "bare_ionisation_energy_eV": 8.23, "bare_electron_affinity_eV": 4.45}, "film": {"formula": "BaZrO3", "space_group": "Pm-3m", "lattice_lengths_A": [4.195, 4.195, 4.195], "face": "(110)", "cells_in_the_ending": 1, "outer_planes_before_relaxing": "O, BaZrO at 1.5 Å, O₂ at 3.0 Å (the cut goes through a plane of O₂, and leaves it partly filled, with O)", "on_the_relaxed_bare_face": "each element's outermost atom lies at a depth of 0.0 Å for O, 1.0 Å for Ba and 1.1 Å for Zr", "note": "The lattice lengths are the unstrained crystal's, and the bare levels the strained film's.", "hse06_gap_eV": 4.68, "r2scan_rvv10_gap_without_spin_orbit_coupling_eV": 3.74, "spin_orbit_coupling_included": true, "bare_ionisation_energy_eV": 7.23, "bare_electron_affinity_eV": 2.55}, "fit": "3 cells of BaZrO₃(110) on 1 of Rb₂SnCl₆(110), with [1-11] along [1-10], in 71.0 Å² and 159 atoms; the film is strained by −2.5% and −2.5% in the plane and +1.7% along its normal", "values": {"valence_offset_eV": 1.16, "conduction_offset_eV": 2.07, "work_of_separation_J_per_m2": 0.3, "shortest_distance_across_A": 2.79, "interface_dipole_eV": 0.17, "alignment": "staggered (type II), with the lower conduction edge in Rb₂SnCl₆ and the higher valence edge in BaZrO₃"}, "standard_errors": {}, "definitions": {"valence_offset_eV": "The film's valence edge less the substrate's.", "conduction_offset_eV": "The film's conduction edge less the substrate's.", "work_of_separation_J_per_m2": "The energy to part the interface into two relaxed slabs, with the film still strained.", "shortest_distance_across_A": "The shortest distance between an atom of the substrate and one of the film.", "interface_dipole_eV": "How far joining raises the film's levels against the substrate's, from where a common vacuum level puts them."}, "search": ["the learned potential PET-MAD, with D3's dispersion, relaxed 32 placings, and has a work of separation of 0.39 J/m² for this one", "Rb₂SnCl₆ ends, before relaxing and in one cell of its face, in Cl₂, Rb₂SnCl₂ at 1.7 Å (the cut goes through a plane of Cl₄, and leaves it partly filled, with Cl₂)", "BaZrO₃ ends, before relaxing and in one cell of its face, in O, BaZrO at 1.5 Å, O₂ at 3.0 Å (the cut goes through a plane of O₂, and leaves it partly filled, with O)"], "other_endings": [], "bonding": "shortest distance across 2.79 Å (Zr–Cl, the film's atom first); contacts within 1.17 times their covalent radii and 0.7 Å of both atoms' shortest: Zr–Cl 1.4 per nm² at 2.79 Å, O–Rb 1.4 per nm² at 2.82 Å, Ba–Cl 1.4 per nm² at 3.30 Å", "structure": {"cell_A": [[7.087, 0.0, 0.0], [0.0, 10.023, 0.0], [0.0, 0.0, 56.0]], "symbols": "Cl Cl Rb Rb Sn Cl Cl Cl Cl Cl Cl Rb Rb Sn Cl Cl Cl Cl Cl Cl Rb Rb Sn Cl Cl Cl Cl Cl Cl Rb Rb Sn Cl Cl Cl Cl Cl Cl Rb Rb Sn Cl Cl Cl Cl Cl Cl Rb Rb Sn Cl Cl Cl Cl O Ba Zr O O O Ba Zr O O O Ba Zr O O O Ba Zr O O O Ba Zr O O O Ba Zr O O O Ba Zr O O O Ba Zr O O O Ba Zr O O O Ba Zr O O O Ba Zr O O O Ba Zr O O O Ba Zr O O O Ba Zr O O O Ba Zr O O O Ba Zr O O O Ba Zr O O O Ba Zr O O O Ba Zr O O O Ba Zr O O O Ba Zr O O", "substrate_atoms": 54, "positions_from_the_learned_potential_A": [[1.76, 5.02, 6.5], [5.32, 5.01, 6.51], [0.0, 7.34, 8.36], [7.09, 2.68, 8.35], [3.54, 5.01, 8.13], [3.54, 2.56, 8.21], [3.55, 7.46, 8.21], [5.23, 5.01, 9.95], [1.85, 5.01, 9.95], [5.38, 0.0, 10.0], [1.71, 10.02, 9.99], [3.54, 2.52, 11.74], [3.54, 7.5, 11.74], [0.0, 0.0, 11.75], [7.08, 7.58, 11.76], [0.0, 2.45, 11.77], [1.73, 10.02, 13.48], [5.36, 10.02, 13.48], [1.82, 5.01, 13.56], [5.27, 5.01, 13.56], [0.0, 7.52, 15.29], [0.0, 2.51, 15.29], [3.54, 5.01, 15.29], [3.54, 2.57, 15.29], [3.54, 7.45, 15.29], [5.27, 5.01, 17.02], [1.82, 5.01, 17.02], [5.36, 10.02, 17.11], [1.73, 10.02, 17.11], [3.54, 2.51, 18.84], [3.54, 7.52, 18.84], [0.0, 0.0, 18.84], [0.0, 7.58, 18.84], [0.0, 2.44, 18.84], [1.73, 0.0, 20.56], [5.36, 0.0, 20.56], [1.82, 5.01, 20.65], [5.27, 5.01, 20.65], [0.02, 7.53, 22.29], [7.03, 2.56, 22.25], [3.55, 4.96, 22.38], [3.53, 2.54, 22.35], [3.57, 7.43, 22.4], [5.29, 4.92, 24.15], [1.84, 4.97, 24.17], [5.19, 0.37, 24.64], [1.45, 0.22, 23.99], [3.66, 2.74, 26.51], [3.65, 7.48, 25.62], [0.11, 0.04, 25.99], [7.01, 7.64, 25.78], [0.16, 2.43, 26.67], [2.21, 9.81, 27.16], [5.52, 9.88, 27.97], [3.22, 1.46, 49.5], [5.33, 2.48, 48.44], [1.92, 2.39, 48.44], [0.39, 0.96, 48.64], [0.5, 3.38, 46.99], [2.8, 1.76, 46.78], [0.56, 0.84, 45.37], [6.49, 4.16, 45.42], [5.26, 2.53, 45.42], [2.92, 1.67, 43.9], [0.56, 3.34, 43.9], [5.28, 2.51, 42.39], [1.74, 2.51, 42.39], [0.56, 0.84, 42.39], [0.56, 3.34, 40.88], [2.92, 1.67, 40.89], [0.56, 0.84, 39.37], [6.46, 4.18, 39.37], [5.28, 2.51, 39.37], [2.92, 1.67, 37.87], [0.56, 3.34, 37.87], [5.28, 2.51, 36.36], [1.74, 2.51, 36.36], [0.56, 0.84, 36.36], [0.56, 3.34, 34.85], [2.92, 1.67, 34.85], [0.58, 0.83, 33.35], [6.49, 4.15, 33.33], [5.3, 2.5, 33.42], [2.89, 1.87, 31.98], [0.5, 3.4, 31.75], [5.44, 2.43, 30.21], [1.95, 2.44, 30.35], [0.56, 0.89, 30.29], [3.26, 1.66, 29.2], [5.59, 4.8, 49.5], [0.61, 5.82, 48.44], [4.28, 5.73, 48.44], [2.75, 4.3, 48.64], [2.86, 6.73, 46.99], [5.16, 5.1, 46.78], [2.93, 4.18, 45.37], [1.77, 7.5, 45.42], [0.53, 5.87, 45.42], [5.28, 5.02, 43.9], [2.92, 6.68, 43.9], [0.56, 5.85, 42.39], [4.1, 5.85, 42.39], [2.92, 4.18, 42.39], [2.92, 6.69, 40.88], [5.28, 5.01, 40.89], [2.92, 4.18, 39.37], [1.74, 7.52, 39.37], [0.56, 5.85, 39.37], [5.28, 5.02, 37.87], [2.92, 6.68, 37.87], [0.56, 5.85, 36.36], [4.1, 5.85, 36.36], [2.92, 4.18, 36.36], [2.92, 6.69, 34.85], [5.28, 5.01, 34.85], [2.92, 4.19, 33.42], [1.75, 7.51, 33.3], [0.51, 5.87, 33.35], [5.11, 4.99, 31.95], [2.81, 6.71, 31.74], [0.5, 5.79, 30.23], [4.21, 5.7, 30.33], [2.63, 4.38, 30.0], [5.43, 4.78, 29.15], [0.86, 8.14, 49.5], [2.97, 9.16, 48.44], [6.64, 9.07, 48.44], [5.12, 7.64, 48.64], [5.23, 0.04, 46.99], [0.44, 8.44, 46.78], [5.29, 7.52, 45.37], [4.13, 0.82, 45.42], [2.89, 9.21, 45.42], [0.56, 8.36, 43.9], [5.28, 0.0, 43.9], [2.92, 9.19, 42.39], [6.46, 9.19, 42.39], [5.28, 7.52, 42.39], [5.28, 0.0, 40.88], [0.56, 8.35, 40.89], [5.28, 7.52, 39.37], [4.1, 0.84, 39.37], [2.92, 9.19, 39.37], [0.56, 8.36, 37.87], [5.28, 0.0, 37.87], [2.92, 9.19, 36.36], [6.46, 9.19, 36.36], [5.28, 7.52, 36.36], [5.28, 0.0, 34.85], [0.56, 8.35, 34.85], [5.28, 7.52, 33.34], [4.15, 0.82, 33.31], [2.89, 9.22, 33.3], [0.38, 8.44, 32.03], [5.22, 0.08, 31.72], [3.02, 9.21, 30.21], [6.66, 9.05, 30.3], [5.16, 7.55, 30.27], [0.91, 8.08, 29.34]], "relaxed_positions_A": [[1.76, 5.02, 6.5], [5.32, 5.01, 6.51], [0.0, 7.34, 8.36], [7.09, 2.68, 8.35], [3.54, 5.01, 8.13], [3.54, 2.56, 8.21], [3.55, 7.46, 8.21], [5.23, 5.01, 9.95], [1.85, 5.01, 9.95], [5.38, 0.0, 10.0], [1.71, 10.02, 9.99], [3.54, 2.52, 11.74], [3.54, 7.5, 11.74], [0.0, 0.0, 11.75], [7.08, 7.58, 11.76], [0.0, 2.45, 11.77], [1.73, 10.02, 13.48], [5.36, 10.02, 13.48], [1.82, 5.01, 13.56], [5.27, 5.01, 13.56], [0.0, 7.52, 15.29], [0.0, 2.51, 15.29], [3.54, 5.01, 15.29], [3.54, 2.57, 15.29], [3.54, 7.45, 15.29], [5.27, 5.01, 17.02], [1.82, 5.01, 17.02], [5.36, 10.02, 17.11], [1.73, 10.02, 17.11], [3.54, 2.51, 18.84], [3.54, 7.52, 18.84], [0.0, 0.0, 18.84], [0.0, 7.58, 18.84], [0.0, 2.44, 18.84], [1.73, 0.0, 20.56], [5.36, 0.0, 20.56], [1.82, 5.01, 20.65], [5.27, 5.01, 20.65], [0.0, 7.5, 22.33], [7.03, 2.55, 22.36], [3.54, 4.96, 22.39], [3.52, 2.55, 22.33], [3.57, 7.43, 22.37], [5.28, 4.95, 24.13], [1.84, 5.0, 24.14], [5.18, 0.32, 24.55], [1.45, 0.11, 23.92], [3.76, 2.78, 26.7], [3.64, 7.56, 25.63], [0.09, 0.03, 25.94], [7.0, 7.63, 25.77], [0.15, 2.46, 26.34], [2.15, 9.9, 27.15], [5.54, 9.95, 27.89], [3.23, 1.45, 49.5], [5.33, 2.47, 48.44], [1.92, 2.38, 48.44], [0.4, 0.95, 48.65], [0.51, 3.37, 47.0], [2.8, 1.75, 46.79], [0.57, 0.83, 45.38], [6.5, 4.15, 45.43], [5.26, 2.52, 45.43], [2.92, 1.66, 43.9], [0.56, 3.33, 43.91], [5.29, 2.5, 42.4], [1.74, 2.5, 42.4], [0.56, 0.83, 42.4], [0.56, 3.34, 40.89], [2.93, 1.66, 40.89], [0.56, 0.83, 39.38], [6.47, 4.17, 39.38], [5.29, 2.5, 39.38], [2.92, 1.66, 37.87], [0.56, 3.33, 37.87], [5.29, 2.5, 36.36], [1.74, 2.5, 36.36], [0.56, 0.83, 36.36], [0.56, 3.34, 34.85], [2.93, 1.66, 34.86], [0.57, 0.82, 33.36], [6.49, 4.15, 33.35], [5.31, 2.49, 33.37], [2.9, 1.86, 31.98], [0.53, 3.4, 31.78], [5.41, 2.44, 30.35], [1.93, 2.44, 30.36], [0.54, 0.9, 30.27], [3.27, 1.65, 29.23], [5.59, 4.79, 49.5], [0.61, 5.81, 48.44], [4.28, 5.72, 48.44], [2.76, 4.29, 48.65], [2.87, 6.72, 47.0], [5.16, 5.09, 46.79], [2.93, 4.17, 45.38], [1.77, 7.49, 45.43], [0.53, 5.86, 45.43], [5.29, 5.01, 43.9], [2.93, 6.67, 43.91], [0.56, 5.84, 42.4], [4.11, 5.84, 42.4], [2.92, 4.17, 42.4], [2.92, 6.68, 40.89], [5.29, 5.0, 40.89], [2.92, 4.17, 39.38], [1.74, 7.51, 39.38], [0.56, 5.84, 39.38], [5.29, 5.01, 37.87], [2.93, 6.67, 37.87], [0.56, 5.84, 36.36], [4.11, 5.84, 36.36], [2.92, 4.17, 36.36], [2.92, 6.68, 34.85], [5.29, 5.0, 34.86], [2.92, 4.18, 33.43], [1.75, 7.5, 33.31], [0.51, 5.86, 33.35], [5.13, 4.99, 31.93], [2.84, 6.69, 31.76], [0.49, 5.8, 30.3], [4.2, 5.7, 30.32], [2.61, 4.38, 29.97], [5.42, 4.75, 29.14], [0.87, 8.13, 49.5], [2.97, 9.15, 48.44], [6.65, 9.06, 48.44], [5.12, 7.63, 48.65], [5.23, 0.03, 47.0], [0.44, 8.43, 46.79], [5.29, 7.51, 45.38], [4.14, 0.81, 45.43], [2.9, 9.2, 45.43], [0.56, 8.35, 43.9], [5.29, -0.01, 43.91], [2.92, 9.18, 42.4], [6.47, 9.18, 42.4], [5.29, 7.51, 42.4], [5.29, -0.01, 40.89], [0.56, 8.34, 40.89], [5.29, 7.51, 39.38], [4.11, 0.83, 39.38], [2.92, 9.18, 39.38], [0.56, 8.35, 37.87], [5.29, -0.01, 37.87], [2.92, 9.18, 36.36], [6.47, 9.18, 36.36], [5.29, 7.51, 36.36], [5.29, -0.01, 34.85], [0.56, 8.34, 34.86], [5.28, 7.51, 33.35], [4.14, 0.81, 33.33], [2.89, 9.21, 33.29], [0.4, 8.41, 32.0], [5.23, 0.04, 31.74], [2.99, 9.2, 30.26], [6.64, 9.05, 30.29], [5.13, 7.56, 30.19], [0.89, 8.08, 29.32]], "largest_force_eV_per_A": 0.014}, "notes_on_the_results": {"warnings": ["Rb₂SnCl₆'s bare levels, and so the dipole, are those of its partly filled plane, and may be far from a real surface's. So may the line-up, where the crystals hardly bond.", "In the slab of BaZrO₃, the elements' potentials have shifted from the bulk's by amounts that differ by 0.31 eV, and their mean places its edges.", "BaZrO₃'s bare levels, and so the dipole, are those of its partly filled plane, and may be far from a real surface's. So may the line-up, where the crystals hardly bond."]}, "run_times": ["structure search with the learned potential PET-MAD and D3 (159 atoms): 326 s on 16 vCPUs (AMD EPYC).", "r²SCAN+rVV10 potentials and edges of a bulk crystal in our DFT code, 2 runs (5 to 9 atoms): 5 to 10 s each on 16 vCPUs (AMD EPYC).", "HSE06 band edges of a bulk crystal in our DFT code, 2 runs (5 to 9 atoms): 5 to 7 s each on 16 vCPUs (AMD EPYC).", "r²SCAN+rVV10 relaxation of a slab in our DFT code, 3 runs (54 to 159 atoms): 33 to 555 s each on 16 vCPUs (AMD EPYC, Intel Xeon).", "r²SCAN+rVV10 single point of a slab in our DFT code, 3 runs (54 to 159 atoms): 27 to 225 s each on 16 vCPUs (AMD EPYC, Intel Xeon)."]}